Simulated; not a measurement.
{"title": "Diffusion of F through Hf, as an interstitial", "series": ["F in elemental metals, between the sites", "Light impurities in Hf, between the sites"], "method": "Plane-wave PAW DFT in VASP 6.6.1, in a neutral periodic cell of the ideal crystal, of fixed size, with no spin–orbit coupling. The supercells have no spin, though PBEsol tested the guest's main structures for a moment. The learned potentials PET-MAD-S 1.6 and PET-OMat-S 1.0 proposed structures and shaped the optimiser's steps, and give none of the values. r²SCAN relaxed them with quicker settings: a coarse 2×2×2 k-mesh, a smearing of 0.2 eV, a cutoff of 400 eV, and softer PAW datasets, some with fewer semicore shells. Those also gave the guest's force constants, by central differences with the host held still. Its final energies are single points at 500 eV, with the recommended or harder datasets, on a 5×5×4 mesh in the coarse mesh's density (Harris's energy), extrapolated from a smearing of 0.1 eV to none. For those each structure was given any symmetry that it had within 0.1 Å, and stretched to those datasets' lattice, which was relaxed at 800 eV. r²SCAN+rVV10, PBEsol and RPBE gave single points at those structures on the coarse mesh, stretched to each one's own lattice (for r²SCAN+rVV10 only to first order, by the pressure), and take r²SCAN's correction for the mesh and its force constants. Each relaxed its own gases and elements.", "search": "Between them the potentials found 5 forms and tried 58 paths. r²SCAN's runs on those that could matter numbered 5 for single points, 1 for relaxations and 1 for searches for saddles. Each new saddle that converged was followed down to its ends. Twenty random cases were searched again, harder and from another seed but with the same potentials. They gave no path that was over 0.02 eV (1%) lower. The guest may push out a host atom that stays near, but the crystal has no other defect. In a real film, grain boundaries are often much faster than the lattice.", "definitions": "A migration barrier is the highest saddle of the lowest path found on which the guest can travel without end in those directions, over its lowest form. Directions are on the conventional cell's three axes. The diffusivity is a lone interstitial's, from harmonic transition-state theory for each hop found, summed over the crystal's network of them. It counts only the guest's own vibrations, and leaves out the host's, tunnelling, recrossing, expansion, melting and changes of phase. The theory fails where a barrier is under a few kT, and an error of 0.1 eV is 0.75 decades at 400 °C. The activation energy and D₀ are those of the tangent to ln D against 1/kT. The permeability is the interstitials' steady flux times a film's thickness, with 1 bar of each named gas on one side and no guest on the other. It assumes a dilute solution, surfaces in equilibrium with the gases, and that no compound of the guest forms, so under a reactive gas it's only a coefficient, to be scaled down to the guest's real activity. A relaxation volume is the defect's swelling of the crystal at a fixed shape: the rise in the cell's pressure times its volume, over the bulk modulus for an even scaling of the perfect crystal. A free crystal's can differ much where the crystal is anisotropic or its atoms shift under pressure, and a small one even in sign. The strain energy is roughly what the even swelling would release, and hasn't been taken off.", "known_errors": "We found no sound measurement for this sort of guest and host, so these values are unchecked. In tests, a still finer mesh moved barriers by up to 0.04 eV (3%) in eight cases, harder datasets at 600 eV by up to 0.01 eV (1%) in six, and a self-consistent density by as much in five. The fine mesh's own correction can be 0.2 eV (about 10%), so the path that the coarse one chose may not be quite the lowest. The cell's size wasn't tested. Relaxation volumes come from the coarse mesh, and were up to 12% off for five interstitials, and probably about 20% for copper's vacancy, though one doubtful test gave 50%. A hop that seemed to lie well under the highest had only one single point, which can miss its top.", "host": {"name": "Hf", "structure": "hexagonal close-packed", "space_group": "P6_3/mmc (194)", "r²SCAN lattice constants, Å": [3.193, 3.193, 5.037], "r²SCAN bulk modulus, under a uniform stretch with no relaxation, GPa": 114, "supercell": "96 sites, about 13 Å or more from their images"}, "traps": "In r²SCAN, a vacancy binds this guest by 0.74 eV. Such traps lower the effective diffusivity, but not the steady permeation by interstitials.", "values": {"migration barrier in all three dimensions, eV": {"static": {"r²SCAN": 1.47, "r²SCAN+rVV10": 1.53, "PBEsol": 1.39, "RPBE": 1.21}, "with zero-point energies": {"r²SCAN": 1.47, "r²SCAN+rVV10": 1.53, "PBEsol": 1.4, "RPBE": 1.21}}, "agreement": "r²SCAN, r²SCAN+rVV10, PBEsol and RPBE put the lowest static barrier from 1.21 to 1.53 eV, a spread of 22% of r²SCAN's value.", "diffusivity in the fastest direction": {"direction, in r²SCAN at 400 °C": "All lie within 0.2 decades.", "log₁₀ D, with D in m²/s": {"100 °C": {"r²SCAN": -26.3, "r²SCAN+rVV10": -27.2, "PBEsol": -25.4, "RPBE": -22.9}, "400 °C": {"r²SCAN": -17.5, "r²SCAN+rVV10": -17.9, "PBEsol": -16.9, "RPBE": -15.6}, "800 °C": {"r²SCAN": -13.4, "r²SCAN+rVV10": -13.7, "PBEsol": -13.0, "RPBE": -12.2}}, "activation energy at 400 °C, eV": {"r²SCAN": 1.47, "r²SCAN+rVV10": 1.53, "PBEsol": 1.4, "RPBE": 1.21}, "log₁₀ D₀ at 400 °C, with D₀ in m²/s": {"r²SCAN": -6.5, "r²SCAN+rVV10": -6.5, "PBEsol": -6.5, "RPBE": -6.5}}, "diffusivity in the slowest direction": {"direction, in r²SCAN at 400 °C": "All lie within 0.2 decades.", "log₁₀ D, with D in m²/s": {"100 °C": {"r²SCAN": -26.4, "r²SCAN+rVV10": -27.2, "PBEsol": -25.4, "RPBE": -22.9}, "400 °C": {"r²SCAN": -17.5, "r²SCAN+rVV10": -18.0, "PBEsol": -17.0, "RPBE": -15.6}, "800 °C": {"r²SCAN": -13.4, "r²SCAN+rVV10": -13.7, "PBEsol": -13.1, "RPBE": -12.2}}, "activation energy at 400 °C, eV": {"r²SCAN": 1.47, "r²SCAN+rVV10": 1.53, "PBEsol": 1.4, "RPBE": 1.21}, "log₁₀ D₀ at 400 °C, with D₀ in m²/s": {"r²SCAN": -6.5, "r²SCAN+rVV10": -6.5, "PBEsol": -6.5, "RPBE": -6.5}}, "log₁₀ of the permeability in the fastest direction, in atoms m⁻¹ s⁻¹": {"under F₂": {"100 °C": {"r²SCAN": 50.8, "r²SCAN+rVV10": 51.5, "PBEsol": 45.7, "RPBE": 42.0}, "400 °C": {"r²SCAN": 36.3, "r²SCAN+rVV10": 36.6, "PBEsol": 33.4, "RPBE": 31.4}, "800 °C": {"r²SCAN": 29.6, "r²SCAN+rVV10": 29.8, "PBEsol": 27.8, "RPBE": 26.5}}, "under HF and H₂": {"100 °C": {"r²SCAN": 13.4, "r²SCAN+rVV10": 14.1, "PBEsol": 8.6, "RPBE": 6.3}, "400 °C": {"r²SCAN": 15.4, "r²SCAN+rVV10": 15.8, "PBEsol": 12.7, "RPBE": 11.4}, "800 °C": {"r²SCAN": 16.4, "r²SCAN+rVV10": 16.6, "PBEsol": 14.7, "RPBE": 13.9}}}}, "the lowest form, in r²SCAN": {"form": "The guest lies 2.23 Å from the nearest site, which is one of Hf.", "guest's nearest atoms' distances, Å": {"Hf": [2.33, 2.33, 2.33, 2.33, 2.33, 2.33]}, "guest's Bader charge, e": -0.91, "guest's Bader volume, Å³": 9.0, "quanta of the guest's vibrations, meV": [32, 32, 35], "relaxation volume, Å³": 5.1, "strain energy of the fixed cell, eV": 0.0, "atoms around the guest (x y z from it, Å)": "Hf 0.00 1.91 -1.33; Hf -1.66 -0.96 -1.33; Hf 1.66 -0.96 -1.33; Hf -1.66 0.96 1.33; Hf 1.66 0.96 1.33; Hf 0.00 -1.91 1.33; Hf -3.20 1.85 -1.27; Hf 3.20 1.85 -1.27"}, "the highest saddle for travel in all three dimensions, in r²SCAN": {"on a hop in which": "the guest moves 2.07 Å", "form": "The guest lies 1.8 Å from the nearest site, which is one of Hf.", "guest's nearest atoms' distances, Å": {"Hf": [2.07, 2.09, 2.09]}, "guest's Bader charge, e": -0.88, "guest's Bader volume, Å³": 9.5, "quanta of the guest's vibrations across the path, meV": [52, 54], "relaxation volume, Å³": 12.1, "strain energy of the fixed cell, eV": 0.02, "atoms around the guest (x y z from it, Å)": "Hf 0.72 -0.42 -1.90; Hf -1.19 -1.43 0.97; Hf 0.64 1.74 0.97; Hf 2.21 -1.28 0.87; Hf -2.69 1.55 0.86; Hf -2.71 -0.30 -1.74; Hf -1.09 2.50 -1.74; Hf 0.57 -0.33 3.40"}, "path": {"about": "These hops can be repeated without end, with any steps between forms that differ by under 0.35 Å, which are taken to have no barrier and aren't listed. Energies here are r²SCAN's with the quicker settings, which can be 0.1 eV or more off, over form A, which is the lowest. A form with no energy wasn't fully relaxed in DFT, and its shape may be a learned potential's.", "forms": {"A": {"energy, eV": 0.0, "form": "The guest lies 2.23 Å from the nearest site, which is one of Hf.", "guest's nearest atoms' distances, Å": {"Hf": [2.33, 2.33, 2.33, 2.33, 2.33, 2.33]}}, "B": {"energy, eV": null, "form": "The guest lies 1.87 Å from the nearest site, which is one of Hf.", "guest's nearest atoms' distances, Å": {"Hf": [2.1, 2.11, 2.11, 2.26]}}}, "hops": [{"from": "A", "to": "B", "in which": "the guest moves 2.07 Å", "top, eV": 1.4}, {"from": "B", "to": "A", "in which": "the guest moves 2.07 Å", "top, eV": 1.4}]}, "run_times": ["a perfect crystal, relaxed in r²SCAN in VASP, 3 runs (2 atoms): 111 to 262 s each on 32 vCPUs (AMD EPYC).", "a perfect crystal, relaxed in PBEsol in VASP, 2 runs (2 atoms): 123 to 167 s each on 32 vCPUs (AMD EPYC).", "a perfect crystal, relaxed in RPBE in VASP, 2 runs (2 atoms): 101 to 115 s each on 32 vCPUs (AMD EPYC).", "a perfect crystal, relaxed in r²SCAN+rVV10 in VASP, 2 runs (2 atoms): 176 to 178 s each on 32 vCPUs (AMD EPYC).", "a reference gas, relaxed in r²SCAN in VASP, with its vibrations, 3 runs (2 atoms): 197 to 355 s each on 16 vCPUs (AMD EPYC, Intel Xeon).", "a reference gas, relaxed in PBEsol in VASP, with its vibrations, 3 runs (2 atoms): 142 to 195 s each on 16 vCPUs (AMD EPYC, Intel Xeon).", "a reference gas, relaxed in RPBE in VASP, with its vibrations, 3 runs (2 atoms): 90 to 153 s each on 16 vCPUs (AMD EPYC).", "a reference gas, relaxed in r²SCAN+rVV10 in VASP, with its vibrations, 3 runs (2 atoms): 550 to 829 s each on 16 vCPUs (AMD EPYC).", "single points in r²SCAN and r²SCAN+rVV10 in VASP, with Bader charges by critic2, and r²SCAN's levels on the fine mesh, 3 runs (96 to 97 atoms): 5,173 to 11,829 s each on 32 vCPUs (AMD EPYC).", "a PBEsol single point in VASP, on the coarse mesh, 3 runs (96 to 97 atoms): 1,138 to 1,921 s each on 16 vCPUs (AMD EPYC, Intel Xeon).", "a RPBE single point in VASP, on the coarse mesh, 3 runs (96 to 97 atoms): 1,668 to 2,158 s each on 16 vCPUs (AMD EPYC, Intel Xeon).", "a search for forms and paths with the learned potential PET-MAD-S 1.6, which only proposes structures (97 atoms): 392 s on 8 vCPUs (Intel Xeon).", "a search for forms and paths with the learned potential PET-OMat-S 1.0, which only proposes structures (97 atoms): 357 s on 8 vCPUs (AMD EPYC).", "the choice of the next runs, with any further paths from the learned potential PET-MAD-S 1.6, 3 runs: 2 s each on 4 vCPUs (AMD EPYC).", "a r²SCAN single point in VASP, to screen a proposed structure, 5 runs (97 atoms): 1,836 to 4,316 s each on 16 vCPUs (AMD EPYC, Intel Xeon).", "a r²SCAN relaxation in VASP, with the guest's force constants (97 atoms): 4,070 s on 32 vCPUs (AMD EPYC).", "a r²SCAN search for a saddle in VASP, with the guest's force constants and a descent to its ends (97 atoms): 6,054 s on 32 vCPUs (AMD EPYC).", "PBEsol single points in VASP, with and without spin, 2 runs (97 atoms): 2,033 to 3,068 s each on 16 vCPUs (AMD EPYC, Intel Xeon)."]}